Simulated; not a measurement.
{"material": "P-3m1 Ta₂C(0001) on P2₁/c LaVO₄(010)", "family": "metals on semiconductors and insulators", "design": {"substrate": "LaVO4", "film": "Ta2C", "fit": 1}, "method": "One abrupt interface between two stoichiometric slabs in vacuum, at 0 K, with the film strained to the substrate. Each crystal was relaxed beforehand in r²SCAN+rVV10 in VASP. The learned potential PET-MAD ranked its faces and endings, and with D3 chose the arrangement, and but for a ferromagnet set the film's thinning and inner displacements and each slab's far face, which DFT holds as they are. r²SCAN+rVV10 in our DFT code (PAW, 480 eV, dipole correction) relaxed up to 6 Å on each side of the interface, and the same atoms of each slab alone, for up to three pairs of endings. The values are those of the pair with the highest work of separation less what its two cuts cost in the potential. Band edges are those of the unstrained bulk crystals in HSE06, plus any spin–orbit shift from r²SCAN in VASP, lined up by the atoms' potentials in each slab's middle, and followed to the interface along any field there.", "check_against_measurements": {"summary": "The barriers were compared with published measurements on 249 pairs, whatever face was measured and with a pair's two barriers related by its measured gap, and were 0.45 eV off for electrons and 0.53 for holes (root mean square), with the largest misses on wide gaps. Their differences between two substrates under one metal beat predicting none, though for electrons only narrowly without the gaps of over 5 eV, but those between two metals on one substrate didn't: they were 0.44 eV off against 0.38, though 70% of those measured at 0.2 eV or more had the right sign. The works were compared with those of 62 pairs, mostly from liquid drops on ceramics or glass and then raised by 28% (the median by which the solid metals' calculated surface energies exceed their liquids' measured surface tensions), and were 0.76 J/m² too high on average, most of all on nitrides, SiC and diamond, and their differences were worse than predicting none (1.04 against 0.54 J/m²). The dipole is unchecked. Where two metals' barriers were calculated to differ by 0.65 eV or more, the measured difference was typically a third of that, so a ranking of metals is the calculation's, and may not hold in real contacts. The 25 electron barriers that were calculated at 0.6 eV or less, with 1.5 eV or more for holes, were 0.5 eV too low on average. About a fifth of the library was added after this comparison: most of its magnets, ordered alloys and semimetals, every crystal of over 24 atoms, and those with Pr, Nd or a noble gas. Eleven electron barriers with those metals, seven of them Cr's, were then 0.77 eV off, or 0.43 without Cr on BN, which was 2.2 eV too low. Three more were stopped unfinished.", "properties": {"electron barrier": {"bar": "missed, with an error in a change of substrate of 0.63 eV, against a bar of 0.40 and 1.31 for predicting no change", "least_change_taken_as_resolved": "0.65 eV"}, "hole barrier": {"bar": "missed, with an error in a change of substrate of 0.80 eV, against a bar of 0.40 and 1.71 for predicting no change", "least_change_taken_as_resolved": "0.8 eV"}}, "failed": {"a barrier's change between two metals on one substrate": "an error of 0.44 eV, against a bar of 0.40 and 0.38 for predicting no change", "work of separation": "an error in a change of 1.04 J/m², against a bar of 0.45 and 0.54 for predicting no change"}}, "known_limit": "An outer plane is only partly filled on LaVO₄(010) (which keeps O of a plane of O₂). Such a face's bare levels may be far from a real surface's, and so may the line-up where the crystals hardly bond. Against measurements of liquid metals on crystals with a gap, this method's works of separation did worse than predicting no change. They are those of ideal, clean faces, and can be many times the measured ones, above all on diamond, SiC and nitrides.", "warnings": ["Nothing tests whether the two crystals would react, or whether this interface could be grown. Other faces, endings or oxygen contents can give very different values."], "caution": "Some of these results are doubtful; see the notes after them.", "substrate": {"formula": "LaVO4", "space_group": "P2_1/c", "lattice_lengths_A": [6.707, 7.258, 8.361], "face": "(010)", "cells_in_the_ending": 1, "outer_planes_before_relaxing": "O, O at 0.8 Å, LaVO at 1.2 Å, O at 1.6 Å", "hse06_gap_eV": 5.12, "spin_orbit_coupling_included": true, "bare_ionisation_energy_eV": 8.26, "bare_electron_affinity_eV": 3.14}, "film": {"formula": "Ta2C", "space_group": "P-3m1", "lattice_lengths_A": [3.103, 3.103, 4.935], "face": "(0001)", "cells_in_the_ending": 1, "outer_planes_before_relaxing": "Ta, C at 1.3 Å, Ta at 2.5 Å", "bare_work_function_eV": 5.05}, "fit": "11 cells of Ta₂C(0001) on 2 of LaVO₄(010), with [5-4-10] along [001], in 90.9 Å² and 219 atoms; the film is strained by +1.9% and −2.7% in the plane and +0.5% along its normal", "values": {"electron_barrier_eV": 0.8, "hole_barrier_eV": 4.31, "work_of_separation_J_per_m2": 2.21, "shortest_distance_across_A": 1.97, "interface_dipole_eV": 1.11}, "standard_errors": {}, "definitions": {"electron_barrier_eV": "The substrate's conduction edge less the Fermi level.", "hole_barrier_eV": "The Fermi level less the substrate's valence edge.", "work_of_separation_J_per_m2": "The energy to part the interface into two relaxed slabs, with the film still strained.", "shortest_distance_across_A": "The shortest distance between an atom of the substrate and one of the film.", "interface_dipole_eV": "How far joining raises the film's levels against the substrate's, from where a common vacuum level puts them."}, "search": ["the learned potential PET-MAD, with D3's dispersion, relaxed 32 placings, and has a work of separation of 2.55 J/m² for this one", "LaVO₄ ends, before relaxing and in one cell of its face, in O, O at 0.8 Å, LaVO at 1.2 Å, O at 1.6 Å", "Ta₂C ends, before relaxing and in one cell of its face, in Ta, C at 1.3 Å, Ta at 2.5 Å"], "other_endings": [], "bonding": "shortest distance across 1.97 Å (Ta–O, the film's atom first); contacts within 1.17 times their covalent radii and 0.7 Å of both atoms' shortest: Ta–O 14.3 per nm² at 1.97–2.70 Å, Ta–V 1.1 per nm² at 2.74 Å", "structure": {"cell_A": [[4.894, 6.779, 0.0], [-8.52, 6.779, 0.0], [0.0, 0.0, 44.8]], "symbols": "O O O La V O O V La O O O O O O La V O O V La O O O O O O La V O O V La O O O O O O La V O O V La O O O O O O La V O O V La O O O O O O La V O O V La O O O O O O La V O O V La O O O O O O La V O O V La O O O O O O La V O O V La O O O O O O La V O O V La O O O Ta C Ta Ta C Ta Ta C Ta Ta C Ta Ta C Ta Ta C Ta Ta C Ta Ta C Ta Ta C Ta Ta C Ta Ta C Ta Ta C Ta Ta C Ta Ta C Ta Ta C Ta Ta C Ta Ta C Ta Ta C Ta Ta C Ta Ta C Ta Ta C Ta Ta C Ta Ta C Ta Ta C Ta Ta C Ta Ta C Ta Ta C Ta Ta C Ta Ta C Ta Ta C Ta Ta C Ta Ta C Ta Ta C Ta", "substrate_atoms": 120, "positions_from_the_learned_potential_A": [[-4.07, 11.93, 6.65], [0.22, 6.56, 7.21], [-6.07, 9.58, 7.88], [2.39, 5.33, 7.79], [-0.91, 5.4, 7.67], [0.14, 4.06, 7.94], [-3.86, 7.68, 8.28], [-4.98, 8.84, 8.94], [0.22, 1.87, 9.04], [-3.46, 12.81, 9.11], [-3.89, 10.0, 9.51], [2.43, 5.22, 10.18], [-6.05, 8.27, 10.17], [0.29, 3.5, 10.9], [-0.17, 0.8, 11.3], [-3.83, 11.69, 11.29], [1.3, 4.76, 11.39], [0.19, 5.95, 11.83], [-4.04, 9.37, 12.2], [-2.95, 8.13, 12.6], [-6.26, 8.29, 12.67], [2.26, 4.16, 12.67], [-4.02, 6.89, 13.03], [-3.65, 11.82, 13.78], [0.03, 1.73, 13.82], [0.4, 6.67, 14.57], [-5.89, 9.4, 14.93], [2.64, 5.27, 14.94], [-0.68, 5.43, 15.0], [0.42, 4.18, 15.41], [-3.84, 7.57, 15.82], [-4.94, 8.82, 16.23], [0.19, 1.88, 16.29], [-3.44, 12.79, 16.3], [-3.86, 10.06, 16.66], [2.47, 5.12, 17.41], [-6.1, 8.43, 17.45], [0.24, 3.5, 18.2], [-0.18, 0.77, 18.56], [-3.82, 11.68, 18.57], [1.31, 4.74, 18.63], [0.2, 5.96, 19.08], [-3.9, 9.43, 19.6], [-3.09, 7.96, 19.81], [-6.3, 8.4, 20.03], [2.35, 4.15, 19.87], [-4.29, 6.8, 20.07], [-3.41, 11.91, 21.94], [-0.09, 1.77, 21.03], [0.33, 6.86, 21.82], [1.47, 3.63, 22.51], [2.63, 5.56, 22.38], [-1.24, 6.51, 22.47], [-0.74, 5.42, 23.84], [-4.71, 9.04, 22.13], [-5.88, 9.11, 23.39], [-0.8, 3.28, 22.79], [4.36, 6.77, 23.85], [-5.07, 10.83, 24.33], [0.99, 2.32, 24.56], [-2.25, 5.15, 6.65], [-6.49, 6.56, 7.21], [0.64, 9.58, 7.88], [-4.32, 5.33, 7.79], [-2.72, 12.18, 7.67], [-1.67, 10.84, 7.94], [2.85, 7.68, 8.28], [1.73, 8.84, 8.94], [-1.6, 8.64, 9.04], [-1.64, 6.03, 9.11], [-2.07, 3.22, 9.51], [-4.28, 5.22, 10.18], [0.66, 8.27, 10.17], [-1.53, 10.28, 10.9], [-1.99, 7.58, 11.3], [-2.02, 4.91, 11.29], [-5.41, 4.76, 11.39], [-6.52, 5.95, 11.83], [-2.23, 2.6, 12.2], [-1.13, 1.35, 12.6], [0.44, 8.29, 12.67], [-4.44, 4.16, 12.67], [2.68, 6.89, 13.03], [-1.84, 5.04, 13.78], [-1.79, 8.51, 13.82], [-6.31, 6.67, 14.57], [0.82, 9.4, 14.93], [-4.07, 5.27, 14.94], [-2.49, 12.21, 15.0], [-1.4, 10.96, 15.41], [2.86, 7.57, 15.82], [1.77, 8.82, 16.23], [-1.62, 8.66, 16.29], [-1.63, 6.01, 16.3], [-2.05, 3.28, 16.66], [-4.23, 5.12, 17.41], [0.61, 8.43, 17.45], [-1.58, 10.28, 18.2], [-2.0, 7.55, 18.56], [-2.0, 4.9, 18.57], [-5.39, 4.74, 18.63], [-6.55, 5.89, 19.2], [-2.27, 2.61, 19.51], [-1.18, 1.33, 19.8], [0.31, 8.31, 19.86], [-4.34, 4.1, 19.81], [2.7, 6.85, 20.28], [-1.9, 5.09, 21.48], [-2.05, 7.87, 21.2], [-6.54, 7.43, 22.43], [-0.14, 9.59, 21.97], [-4.28, 5.08, 22.1], [-7.5, 6.17, 23.15], [-1.32, 11.62, 23.58], [1.83, 7.37, 23.79], [0.61, 8.63, 23.42], [-2.54, 9.71, 22.69], [-3.3, 6.49, 23.67], [-3.22, 3.42, 23.67], [-1.17, 7.98, 23.75], [-0.12, 7.04, 38.15], [0.88, 5.6, 36.88], [1.66, 7.24, 35.62], [-0.11, 7.01, 33.2], [0.88, 5.57, 31.94], [1.66, 7.21, 30.68], [-0.13, 6.99, 28.23], [0.9, 5.53, 27.03], [1.69, 7.2, 25.77], [-0.33, 10.12, 38.15], [0.66, 8.69, 36.88], [-3.45, 3.54, 35.62], [-0.33, 10.09, 33.2], [0.67, 8.65, 31.94], [-3.45, 3.51, 30.68], [-0.33, 10.09, 28.2], [0.67, 8.63, 27.01], [-3.39, 3.42, 25.67], [-2.67, 5.19, 38.15], [-1.68, 3.76, 36.88], [-0.9, 5.39, 35.62], [-2.67, 5.16, 33.2], [-1.68, 3.72, 31.94], [-0.89, 5.36, 30.68], [-2.69, 5.14, 28.19], [-1.66, 3.68, 27.05], [-0.82, 5.27, 25.77], [-3.1, 11.35, 38.15], [-2.11, 9.92, 36.88], [-1.33, 11.56, 35.62], [-3.1, 11.32, 33.2], [-2.1, 9.88, 31.94], [-1.32, 11.52, 30.68], [-3.08, 11.27, 28.26], [-2.11, 9.87, 26.97], [-1.38, 11.55, 25.62], [-5.44, 6.42, 38.15], [-4.45, 4.99, 36.88], [-3.67, 6.63, 35.62], [-5.44, 6.39, 33.2], [-4.44, 4.95, 31.94], [-3.66, 6.59, 30.68], [-5.41, 6.33, 28.23], [-4.44, 4.93, 26.88], [-3.66, 6.62, 25.54], [-2.89, 8.27, 38.15], [-1.89, 6.84, 36.88], [-1.11, 8.47, 35.62], [-2.88, 8.24, 33.2], [-1.89, 6.8, 31.94], [-1.11, 8.44, 30.68], [-2.86, 8.19, 28.22], [-1.89, 6.76, 26.9], [-1.09, 8.44, 25.71], [2.65, 5.81, 38.15], [-4.88, 11.15, 36.88], [-4.09, 12.79, 35.62], [2.65, 5.78, 33.2], [-4.87, 11.11, 31.94], [-4.09, 12.76, 30.68], [2.66, 5.75, 28.27], [-4.88, 11.07, 27.06], [-4.1, 12.7, 25.71], [0.31, 0.88, 38.15], [-7.22, 6.22, 36.88], [-6.43, 7.86, 35.62], [0.31, 0.85, 33.2], [-7.21, 6.18, 31.94], [-6.43, 7.83, 30.68], [0.32, 0.78, 28.3], [-7.22, 6.14, 27.02], [-6.42, 7.81, 25.84], [-5.66, 9.51, 38.15], [-4.66, 8.07, 36.88], [-3.88, 9.71, 35.62], [-5.65, 9.47, 33.2], [-4.66, 8.03, 31.94], [-3.88, 9.68, 30.68], [-5.63, 9.43, 28.32], [-4.64, 8.0, 27.02], [-3.95, 9.64, 25.77], [-2.46, 2.11, 38.15], [3.43, 7.45, 36.88], [-0.68, 2.31, 35.62], [-2.45, 2.08, 33.2], [3.43, 7.42, 31.94], [-0.68, 2.28, 30.68], [-2.47, 2.05, 28.28], [3.45, 7.38, 27.01], [-0.58, 2.25, 25.92], [0.1, 3.96, 38.15], [1.09, 2.52, 36.88], [1.87, 4.16, 35.62], [0.1, 3.93, 33.2], [1.09, 2.49, 31.94], [1.87, 4.13, 30.68], [0.1, 3.91, 28.33], [1.12, 2.46, 27.15], [1.9, 4.04, 25.8]], "relaxed_positions_A": [[-4.07, 11.93, 6.65], [0.22, 6.56, 7.21], [-6.07, 9.58, 7.88], [2.39, 5.33, 7.79], [-0.91, 5.4, 7.67], [0.14, 4.06, 7.94], [-3.86, 7.68, 8.28], [-4.98, 8.84, 8.94], [0.22, 1.87, 9.04], [-3.46, 12.81, 9.11], [-3.89, 10.0, 9.51], [2.43, 5.22, 10.18], [-6.05, 8.27, 10.17], [0.29, 3.5, 10.9], [-0.17, 0.8, 11.3], [-3.83, 11.69, 11.29], [1.3, 4.76, 11.39], [0.19, 5.95, 11.83], [-4.04, 9.37, 12.2], [-2.95, 8.13, 12.6], [-6.26, 8.29, 12.67], [2.26, 4.16, 12.67], [-4.02, 6.89, 13.03], [-3.65, 11.82, 13.78], [0.03, 1.73, 13.82], [0.4, 6.67, 14.57], [-5.89, 9.4, 14.93], [2.64, 5.27, 14.94], [-0.68, 5.43, 15.0], [0.42, 4.18, 15.41], [-3.84, 7.57, 15.82], [-4.94, 8.82, 16.23], [0.19, 1.88, 16.29], [-3.44, 12.79, 16.3], [-3.86, 10.06, 16.66], [2.47, 5.12, 17.41], [-6.1, 8.43, 17.45], [0.24, 3.5, 18.2], [-0.18, 0.77, 18.56], [-3.82, 11.68, 18.57], [1.31, 4.74, 18.63], [0.19, 5.94, 19.09], [-3.88, 9.45, 19.63], [-3.09, 7.95, 19.82], [-6.3, 8.48, 20.22], [2.37, 4.16, 19.85], [-4.25, 6.76, 20.06], [-3.44, 11.84, 21.99], [-0.15, 1.73, 21.05], [0.4, 6.96, 21.87], [1.59, 3.45, 22.32], [2.58, 5.52, 22.4], [-1.26, 6.47, 22.5], [-0.6, 5.4, 23.8], [-4.62, 8.77, 22.16], [-5.77, 9.0, 23.45], [-0.72, 3.24, 22.81], [4.4, 6.76, 23.88], [-5.08, 10.72, 24.27], [1.08, 2.33, 24.56], [-2.25, 5.15, 6.65], [-6.49, 6.56, 7.21], [0.64, 9.58, 7.88], [-4.32, 5.33, 7.79], [-2.72, 12.18, 7.67], [-1.67, 10.84, 7.94], [2.85, 7.68, 8.28], [1.73, 8.84, 8.94], [-1.6, 8.64, 9.04], [-1.64, 6.03, 9.11], [-2.07, 3.22, 9.51], [-4.28, 5.22, 10.18], [0.66, 8.27, 10.17], [-1.53, 10.28, 10.9], [-1.99, 7.58, 11.3], [-2.02, 4.91, 11.29], [-5.41, 4.76, 11.39], [-6.52, 5.95, 11.83], [-2.23, 2.6, 12.2], [-1.13, 1.35, 12.6], [0.44, 8.29, 12.67], [-4.44, 4.16, 12.67], [2.68, 6.89, 13.03], [-1.84, 5.04, 13.78], [-1.79, 8.51, 13.82], [-6.31, 6.67, 14.57], [0.82, 9.4, 14.93], [-4.07, 5.27, 14.94], [-2.49, 12.21, 15.0], [-1.4, 10.96, 15.41], [2.86, 7.57, 15.82], [1.77, 8.82, 16.23], [-1.62, 8.66, 16.29], [-1.63, 6.01, 16.3], [-2.05, 3.28, 16.66], [-4.23, 5.12, 17.41], [0.61, 8.43, 17.45], [-1.58, 10.28, 18.2], [-2.0, 7.55, 18.56], [-2.0, 4.9, 18.57], [-5.39, 4.74, 18.63], [-6.55, 5.89, 19.21], [-2.29, 2.59, 19.47], [-1.21, 1.31, 19.79], [0.3, 8.28, 19.9], [-4.35, 4.11, 19.81], [2.69, 6.81, 20.26], [-1.84, 5.05, 21.45], [-2.0, 7.85, 21.18], [-6.62, 7.37, 22.41], [-0.14, 9.61, 21.97], [-4.24, 5.09, 22.11], [-7.5, 6.09, 23.16], [-1.29, 11.62, 23.56], [1.97, 7.43, 23.78], [0.65, 8.59, 23.33], [-2.52, 9.65, 22.73], [-3.06, 6.39, 23.67], [-3.18, 3.34, 23.64], [-1.07, 7.92, 23.77], [-0.05, 7.07, 38.18], [0.95, 5.63, 36.9], [1.73, 7.27, 35.65], [-0.04, 7.03, 33.23], [0.95, 5.59, 31.97], [1.73, 7.24, 30.71], [-0.05, 7.0, 28.24], [0.97, 5.53, 27.05], [1.74, 7.19, 25.76], [-0.26, 10.15, 38.18], [0.73, 8.71, 36.9], [-3.38, 3.57, 35.65], [-0.26, 10.12, 33.23], [0.74, 8.68, 31.97], [-3.38, 3.54, 30.71], [-0.24, 10.1, 28.21], [0.76, 8.64, 27.02], [-3.3, 3.43, 25.68], [-2.6, 5.22, 38.18], [-1.61, 3.78, 36.9], [-0.82, 5.42, 35.65], [-2.6, 5.19, 33.23], [-1.6, 3.75, 31.97], [-0.82, 5.39, 30.71], [-2.61, 5.17, 28.18], [-1.58, 3.68, 27.06], [-0.73, 5.25, 25.77], [-3.03, 11.38, 38.18], [-2.03, 9.94, 36.9], [-1.25, 11.58, 35.65], [-3.02, 11.35, 33.23], [-2.03, 9.91, 31.97], [-1.25, 11.55, 30.71], [-3.01, 11.28, 28.27], [-2.03, 9.86, 27.0], [-1.32, 11.52, 25.64], [-5.37, 6.45, 38.18], [-4.38, 5.01, 36.9], [-3.59, 6.65, 35.65], [-5.36, 6.42, 33.23], [-4.37, 4.98, 31.97], [-3.59, 6.62, 30.71], [-5.34, 6.33, 28.23], [-4.35, 4.92, 26.87], [-3.58, 6.6, 25.55], [-2.82, 8.3, 38.18], [-1.82, 6.86, 36.9], [-1.04, 8.5, 35.65], [-2.81, 8.27, 33.23], [-1.82, 6.83, 31.97], [-1.04, 8.47, 30.71], [-2.78, 8.2, 28.23], [-1.8, 6.76, 26.88], [-1.01, 8.46, 25.71], [2.72, 5.83, 38.18], [-4.8, 11.18, 36.9], [-4.02, 12.81, 35.65], [2.73, 5.8, 33.23], [-4.8, 11.14, 31.97], [-4.02, 12.78, 30.71], [2.72, 5.75, 28.28], [-4.81, 11.09, 27.06], [-4.01, 12.73, 25.74], [0.38, 0.9, 38.18], [-7.14, 6.25, 36.9], [-6.36, 7.88, 35.65], [0.39, 0.87, 33.23], [-7.14, 6.21, 31.97], [-6.36, 7.85, 30.71], [0.38, 0.78, 28.31], [-7.14, 6.11, 27.05], [-6.35, 7.78, 25.84], [-5.58, 9.53, 38.18], [-4.59, 8.1, 36.9], [-3.81, 9.73, 35.65], [-5.58, 9.5, 33.23], [-4.59, 8.06, 31.97], [-3.81, 9.7, 30.71], [-5.55, 9.43, 28.33], [-4.58, 7.99, 27.02], [-3.88, 9.64, 25.78], [-2.39, 2.14, 38.18], [3.5, 7.48, 36.9], [-0.61, 2.34, 35.65], [-2.38, 2.1, 33.23], [3.51, 7.44, 31.97], [-0.61, 2.31, 30.71], [-2.39, 2.06, 28.29], [3.5, 7.37, 27.04], [-0.51, 2.24, 25.93], [0.17, 3.98, 38.18], [1.16, 2.55, 36.9], [1.94, 4.19, 35.65], [0.17, 3.95, 33.23], [1.17, 2.51, 31.97], [1.95, 4.16, 30.71], [0.17, 3.92, 28.35], [1.2, 2.45, 27.18], [1.95, 4.03, 25.82]], "largest_force_eV_per_A": 0.044}, "notes_on_the_results": {"warnings": ["The interface has rearranged, moving an atom of O in LaVO₄ by 2.0 Å. The work includes that, and another search could end elsewhere."]}, "run_times": ["structure search with the learned potential PET-MAD and D3 (219 atoms): 633 s on 16 vCPUs (AMD EPYC).", "r²SCAN+rVV10 potentials and edges of a bulk crystal in our DFT code (24 atoms): 20 s on 16 vCPUs (AMD EPYC).", "HSE06 band edges of a bulk crystal in our DFT code (24 atoms): 9 s on 60 vCPUs (AMD EPYC).", "r²SCAN+rVV10 relaxation of a slab in our DFT code, 3 runs (99 to 219 atoms): 118 to 1,773 s each on 16 vCPUs (Intel Xeon).", "r²SCAN+rVV10 single point of a slab in our DFT code (219 atoms): 428 s on 60 vCPUs (AMD EPYC).", "r²SCAN+rVV10 single point of a slab in our DFT code, 2 runs (99 to 120 atoms): 49 to 169 s each on 16 vCPUs (AMD EPYC, Intel Xeon)."]}